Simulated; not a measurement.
{"material": "Pm-3m TbMg(110) on P4₂/mnm MgF₂(110)", "family": "metals on semiconductors and insulators", "design": {"substrate": "MgF2", "film": "TbMg", "fit": 1}, "method": "One abrupt interface between two stoichiometric slabs in vacuum, at 0 K, with the film strained to the substrate. Indices are on the axes of each space group's standard setting. Each crystal was relaxed beforehand in r²SCAN+rVV10 in VASP. The learned potential PET-MAD ranked its faces and endings, and with D3 chose the arrangement, and but for magnetic metals and some other magnets set the film's thinning and inner displacements and each slab's far face, which DFT holds as they are. r²SCAN+rVV10 in our DFT code (PAW, 480 eV, dipole correction) relaxed up to 6 Å on each side of the interface, and the same atoms of each slab alone, for up to three pairs of endings. The values are those of the pair with the highest work of separation less the cost of its two cuts, which is the potential's less what the bare slabs gain in DFT. Band edges are those of the unstrained bulk crystals in HSE06, plus any spin–orbit shift from r²SCAN in VASP, lined up by the atoms' potentials in each slab's middle, and followed to the interface along any field there.", "check_against_measurements": {"summary": "The barriers were compared with published measurements on 249 pairs, whatever face was measured and with a pair's two barriers related by its measured gap, and were 0.45 eV off for electrons and 0.53 for holes (root mean square), with the largest misses on wide gaps. Their differences between two substrates under one metal beat predicting none, though for electrons only narrowly without the gaps of over 5 eV, but those between two metals on one substrate didn't: they were 0.44 eV off against 0.38, though 70% of those measured at 0.2 eV or more had the right sign. The works were compared with those of 62 pairs, mostly from liquid drops on ceramics or glass and then raised by 28% (the median by which the solid metals' calculated surface energies exceed their liquids' measured surface tensions), and were 0.76 J/m² too high on average, most of all on nitrides, SiC and diamond, and their differences were worse than predicting none (1.04 against 0.54 J/m²). The dipole is unchecked. Where two metals' barriers were calculated to differ by 0.65 eV or more, the measured difference was typically a third of that, so a ranking of metals is the calculation's, and may not hold in real contacts. The 25 electron barriers that were calculated at 0.6 eV or less, with 1.5 eV or more for holes, were 0.5 eV too low on average. About a fifth of the library was added after this comparison: most of its magnets, ordered alloys and semimetals, every crystal of over 24 atoms, and those with Pr, Nd or a noble gas. Eleven electron barriers with those metals, seven of them Cr's, were then 0.77 eV off, or 0.43 without Cr on BN, which was 2.2 eV too low. Three more were stopped unfinished.", "properties": {"electron barrier": {"bar": "missed, with an error in a change of substrate of 0.63 eV, against a bar of 0.40 and 1.31 for predicting no change", "least_change_taken_as_resolved": "0.65 eV"}, "hole barrier": {"bar": "missed, with an error in a change of substrate of 0.80 eV, against a bar of 0.40 and 1.71 for predicting no change", "least_change_taken_as_resolved": "0.8 eV"}}, "failed": {"a barrier's change between two metals on one substrate": "an error of 0.44 eV, against a bar of 0.40 and 0.38 for predicting no change", "work of separation": "an error in a change of 1.04 J/m², against a bar of 0.45 and 0.54 for predicting no change"}}, "known_limit": "Against measurements of liquid metals on crystals with a gap, this method's works of separation did worse than predicting no change. They are those of ideal, clean faces, and can be many times the measured ones, above all on diamond, SiC and nitrides. Where our DFT code holds a lanthanide's 4f shell in the core, it uses pslibrary's PAW files with an added f projector. That projector was set by agreement with VASP, so a repeat in VASP isn't wholly independent.", "warnings": ["The 4f electrons of Tb are held in the core, as for a trivalent atom, by pslibrary's PAW files with an added f projector that was set by agreement with VASP.", "Nothing tests how far the two crystals would react in time, or whether this interface could be grown. Other faces, endings or oxygen contents can give very different values."], "substrate": {"formula": "MgF2", "space_group": "P4_2/mnm", "lattice_lengths_A": [4.586, 4.586, 3.027], "face": "(110)", "cells_in_the_ending": 1, "outer_planes_before_relaxing": "F, Mg₂F₂ at 1.3 Å, F at 2.6 Å", "on_the_relaxed_bare_face": "each element's outermost atom lies at a depth of 0.0 Å for F and 1.1 Å for Mg", "hse06_gap_eV": 9.63, "r2scan_rvv10_gap_without_spin_orbit_coupling_eV": 8.14, "spin_orbit_coupling_included": false, "bare_ionisation_energy_eV": 11.37, "bare_electron_affinity_eV": 1.74}, "film": {"formula": "TbMg", "space_group": "Pm-3m", "lattice_lengths_A": [3.788, 3.788, 3.788], "face": "(110)", "cells_in_the_ending": 1, "outer_planes_before_relaxing": "TbMg, TbMg at 2.7 Å", "on_the_relaxed_bare_face": "each element's outermost atom lies at a depth of 0.0 Å for Mg and 0.3 Å for Tb", "note": "The lattice lengths are the unstrained crystal's, and the bare levels the strained film's.", "bare_work_function_eV": 3.74}, "fit": "3 cells of TbMg(110) on 3 of MgF₂(110), with [1-11] along [1-10], in 58.9 Å² and 138 atoms; the film is strained by −1.2% and −2.1% in the plane and +0.8% along its normal", "values": {"electron_barrier_eV": 2.02, "hole_barrier_eV": 7.61, "work_of_separation_J_per_m2": 0.81, "shortest_distance_across_A": 2.39, "interface_dipole_eV": -0.02}, "standard_errors": {}, "definitions": {"electron_barrier_eV": "The substrate's conduction edge less the Fermi level.", "hole_barrier_eV": "The Fermi level less the substrate's valence edge.", "work_of_separation_J_per_m2": "The energy to part the interface into two relaxed slabs, with the film still strained.", "shortest_distance_across_A": "The shortest distance between an atom of the substrate and one of the film.", "interface_dipole_eV": "How far joining raises the film's levels against the substrate's, from where a common vacuum level puts them."}, "search": ["the learned potential PET-MAD, with D3's dispersion, relaxed 32 placings, and has a work of separation of 0.88 J/m² for this one", "MgF₂ ends, before relaxing and in one cell of its face, in F, Mg₂F₂ at 1.3 Å, F at 2.6 Å", "TbMg ends, before relaxing and in one cell of its face, in TbMg, TbMg at 2.7 Å", "the potential has no spin, and was given Y in place of Tb"], "other_endings": [], "bonding": "shortest distance across 2.39 Å (Tb–F, the film's atom first); contacts within 1.17 times their covalent radii and 0.7 Å of both atoms' shortest: Tb–F 6.8 per nm² at 2.39–2.57 Å, Tb–Mg 3.4 per nm² at 3.67 Å", "structure": {"cell_A": [[0.0, 6.486, 0.0], [-9.08, 0.0, 0.0], [0.0, 0.0, 44.8]], "symbols": "F Mg Mg F F F F Mg Mg F F F F Mg Mg F F F F Mg Mg F F F F Mg Mg F F F F Mg Mg F F F F Mg Mg F F F F Mg Mg F F F F Mg Mg F F F F Mg Mg F F F F Mg Mg F F F F Mg Mg F F F F Mg Mg F F F F Mg Mg F F F F Mg Mg F F F F Mg Mg F F F F Mg Mg F F F F Mg Mg F F F Tb Mg Tb Mg Tb Mg Tb Mg Tb Mg Tb Mg Tb Mg Tb Mg Tb Mg Tb Mg Tb Mg Tb Mg Tb Mg Tb Mg Tb Mg", "substrate_atoms": 108, "positions_from_the_learned_potential_A": [[-6.06, 0.01, 6.61], [-6.05, 3.24, 8.02], [-4.54, 0.0, 7.76], [-4.54, 2.02, 7.81], [-4.54, 4.47, 7.8], [-6.06, 6.48, 9.17], [-6.05, 3.25, 9.92], [-6.05, 0.0, 11.14], [-4.54, 3.24, 11.22], [-4.54, 5.2, 11.18], [-4.54, 1.29, 11.17], [-6.05, 3.24, 12.47], [-6.05, 0.0, 13.15], [-6.05, 3.24, 14.43], [-4.54, 0.0, 14.43], [-4.54, 1.96, 14.43], [-4.54, 4.52, 14.43], [-6.05, 0.0, 15.71], [-6.05, 3.24, 16.4], [-6.05, 0.0, 17.68], [-4.54, 3.24, 17.68], [-4.54, 5.21, 17.68], [-4.54, 1.28, 17.68], [-6.05, 3.24, 18.96], [-6.05, 0.0, 19.64], [-6.07, 3.25, 20.88], [-4.55, 6.48, 20.92], [-4.55, 1.96, 20.98], [-4.54, 4.52, 20.96], [-6.07, 6.45, 22.27], [-6.13, 3.27, 22.88], [-6.02, 6.46, 24.25], [-4.55, 3.2, 23.98], [-4.48, 5.16, 24.22], [-4.53, 1.28, 24.12], [-5.89, 3.35, 25.43], [-3.03, 0.01, 6.61], [-3.02, 3.24, 8.02], [-1.52, 0.0, 7.76], [-1.51, 2.02, 7.81], [-1.51, 4.47, 7.8], [-3.03, 6.48, 9.17], [-3.03, 3.25, 9.92], [-3.03, 0.0, 11.14], [-1.51, 3.24, 11.22], [-1.51, 5.2, 11.18], [-1.51, 1.29, 11.17], [-3.03, 3.24, 12.47], [-3.03, 0.0, 13.15], [-3.03, 3.24, 14.43], [-1.51, 0.0, 14.43], [-1.51, 1.96, 14.43], [-1.51, 4.52, 14.43], [-3.03, 0.0, 15.71], [-3.03, 3.24, 16.4], [-3.03, 0.0, 17.68], [-1.51, 3.24, 17.68], [-1.51, 5.21, 17.68], [-1.51, 1.28, 17.68], [-3.03, 3.24, 18.96], [-3.03, 0.0, 19.64], [-3.03, 3.24, 20.86], [-1.51, 0.0, 20.92], [-1.51, 1.97, 20.98], [-1.5, 4.52, 20.97], [-3.02, 6.48, 22.24], [-3.02, 3.26, 22.83], [-3.03, 0.01, 24.22], [-1.51, 3.31, 23.98], [-1.52, 5.24, 24.16], [-1.57, 1.35, 24.2], [-3.02, 3.25, 25.44], [-0.0, 0.01, 6.61], [-9.08, 3.24, 8.02], [-7.57, 0.0, 7.76], [-7.56, 2.02, 7.81], [-7.56, 4.47, 7.8], [-0.0, 6.48, 9.17], [-0.0, 3.25, 9.92], [-9.08, 0.0, 11.14], [-7.57, 3.24, 11.22], [-7.57, 5.2, 11.18], [-7.57, 1.29, 11.17], [0.0, 3.24, 12.47], [0.0, 0.0, 13.15], [0.0, 3.24, 14.43], [-7.57, 0.0, 14.43], [-7.57, 1.96, 14.43], [-7.57, 4.52, 14.43], [0.0, 0.0, 15.71], [0.0, 3.24, 16.4], [0.0, 0.0, 17.68], [-7.57, 3.24, 17.68], [-7.57, 5.21, 17.68], [-7.57, 1.28, 17.68], [0.0, 3.24, 18.96], [0.0, 0.0, 19.64], [-9.07, 3.24, 20.88], [-7.57, 0.0, 20.91], [-7.56, 1.96, 20.95], [-7.57, 4.53, 20.93], [-9.06, 0.02, 22.27], [-9.01, 3.26, 22.88], [-0.03, 0.06, 24.26], [-7.57, 3.26, 24.23], [-7.6, 5.23, 24.4], [-7.52, 1.29, 24.34], [-0.15, 3.14, 25.42], [-1.49, 2.11, 38.02], [-1.49, 5.35, 38.19], [-9.06, 4.27, 35.49], [-3.0, 3.19, 35.39], [-1.49, 2.11, 32.75], [-1.49, 5.35, 32.75], [-0.01, 4.33, 30.08], [-3.01, 3.19, 29.89], [-1.44, 2.18, 27.13], [-1.52, 5.58, 27.46], [-4.52, 4.27, 38.02], [-4.52, 1.03, 38.19], [-3.0, 6.43, 35.49], [-6.03, 5.35, 35.39], [-4.51, 4.27, 32.75], [-4.51, 1.03, 32.75], [-3.0, 6.43, 30.1], [-5.96, 5.25, 29.98], [-4.56, 4.25, 27.13], [-4.53, 0.87, 27.48], [-7.55, 6.43, 38.02], [-7.55, 3.19, 38.19], [-6.03, 2.11, 35.49], [-9.06, 1.03, 35.39], [-7.54, 6.43, 32.75], [-7.54, 3.19, 32.75], [-6.0, 2.03, 30.12], [-0.04, 1.12, 29.98], [-7.56, 6.4, 27.52], [-7.5, 3.14, 27.74]], "relaxed_positions_A": [[-6.06, 0.01, 6.61], [-6.05, 3.24, 8.02], [-4.54, 0.0, 7.76], [-4.54, 2.02, 7.81], [-4.54, 4.47, 7.8], [-6.06, 6.48, 9.17], [-6.05, 3.25, 9.92], [-6.05, 0.0, 11.14], [-4.54, 3.24, 11.22], [-4.54, 5.2, 11.18], [-4.54, 1.29, 11.17], [-6.05, 3.24, 12.47], [-6.05, 0.0, 13.15], [-6.05, 3.24, 14.43], [-4.54, 0.0, 14.43], [-4.54, 1.96, 14.43], [-4.54, 4.52, 14.43], [-6.05, 0.0, 15.71], [-6.05, 3.24, 16.4], [-6.05, 0.0, 17.68], [-4.54, 3.24, 17.68], [-4.54, 5.21, 17.68], [-4.54, 1.28, 17.68], [-6.05, 3.24, 18.96], [-6.05, 0.0, 19.64], [-6.07, 3.25, 20.91], [-4.55, 6.48, 20.95], [-4.55, 1.96, 20.94], [-4.55, 4.52, 20.93], [-6.07, 6.46, 22.26], [-6.11, 3.25, 22.88], [-6.02, 6.45, 24.3], [-4.54, 3.2, 24.04], [-4.49, 5.16, 24.13], [-4.53, 1.27, 24.09], [-5.91, 3.37, 25.45], [-3.03, 0.01, 6.61], [-3.02, 3.24, 8.02], [-1.52, 0.0, 7.76], [-1.51, 2.02, 7.81], [-1.51, 4.47, 7.8], [-3.03, 6.48, 9.17], [-3.03, 3.25, 9.92], [-3.03, 0.0, 11.14], [-1.51, 3.24, 11.22], [-1.51, 5.2, 11.18], [-1.51, 1.29, 11.17], [-3.03, 3.24, 12.47], [-3.03, 0.0, 13.15], [-3.03, 3.24, 14.43], [-1.51, 0.0, 14.43], [-1.51, 1.96, 14.43], [-1.51, 4.52, 14.43], [-3.03, 0.0, 15.71], [-3.03, 3.24, 16.4], [-3.03, 0.0, 17.68], [-1.51, 3.24, 17.68], [-1.51, 5.21, 17.68], [-1.51, 1.28, 17.68], [-3.03, 3.24, 18.96], [-3.03, 0.0, 19.64], [-3.03, 3.24, 20.89], [-1.5, 0.0, 20.95], [-1.51, 1.97, 20.93], [-1.5, 4.52, 20.94], [-3.03, 6.48, 22.22], [-3.03, 3.24, 22.84], [-3.03, -0.0, 24.22], [-1.51, 3.28, 24.04], [-1.53, 5.21, 24.08], [-1.57, 1.32, 24.14], [-3.03, 3.24, 25.48], [-0.0, 0.01, 6.61], [-9.08, 3.24, 8.02], [-7.57, 0.0, 7.76], [-7.56, 2.02, 7.81], [-7.56, 4.47, 7.8], [-0.0, 6.48, 9.17], [-0.0, 3.25, 9.92], [-9.08, 0.0, 11.14], [-7.57, 3.24, 11.22], [-7.57, 5.2, 11.18], [-7.57, 1.29, 11.17], [0.0, 3.24, 12.47], [0.0, 0.0, 13.15], [0.0, 3.24, 14.43], [-7.57, 0.0, 14.43], [-7.57, 1.96, 14.43], [-7.57, 4.52, 14.43], [0.0, 0.0, 15.71], [0.0, 3.24, 16.4], [0.0, 0.0, 17.68], [-7.57, 3.24, 17.68], [-7.57, 5.21, 17.68], [-7.57, 1.28, 17.68], [0.0, 3.24, 18.96], [0.0, 0.0, 19.64], [-9.07, 3.24, 20.91], [-7.57, -0.0, 20.96], [-7.56, 1.96, 20.91], [-7.57, 4.53, 20.91], [-9.07, 0.02, 22.26], [-9.02, 3.25, 22.88], [-0.03, 0.03, 24.31], [-7.57, 3.24, 24.25], [-7.6, 5.21, 24.31], [-7.53, 1.28, 24.29], [-0.14, 3.11, 25.44], [-1.5, 2.12, 38.07], [-1.5, 5.37, 38.24], [-9.06, 4.28, 35.54], [-3.01, 3.21, 35.44], [-1.49, 2.12, 32.79], [-1.49, 5.37, 32.79], [-0.03, 4.39, 30.12], [-3.01, 3.21, 30.03], [-1.46, 2.24, 27.24], [-1.49, 5.63, 27.43], [-4.53, 4.28, 38.07], [-4.53, 1.04, 38.24], [-3.01, 6.45, 35.54], [-6.03, 5.37, 35.44], [-4.52, 4.28, 32.79], [-4.52, 1.04, 32.79], [-3.01, 6.45, 30.16], [-5.96, 5.25, 30.07], [-4.55, 4.22, 27.25], [-4.54, 0.83, 27.44], [-7.55, 6.45, 38.07], [-7.55, 3.2, 38.24], [-6.04, 2.12, 35.54], [-9.06, 1.04, 35.44], [-7.55, 6.45, 32.79], [-7.55, 3.2, 32.79], [-5.99, 2.01, 30.14], [-0.06, 1.16, 30.07], [-7.55, 6.44, 27.63], [-7.53, 3.19, 27.79]], "largest_force_eV_per_A": 0.022}, "run_times": ["structure search with the learned potential PET-MAD and D3 (138 atoms): 279 s on 16 vCPUs (AMD EPYC).", "r²SCAN+rVV10 potentials and edges of a bulk crystal in our DFT code (6 atoms): 3 s on 16 vCPUs (AMD EPYC).", "HSE06 band edges of a bulk crystal in our DFT code (6 atoms): 5 s on 16 vCPUs (Intel Xeon).", "r²SCAN+rVV10 relaxation of a slab in our DFT code, 3 runs (30 to 138 atoms): 44 to 546 s each on 16 vCPUs (Intel Xeon).", "r²SCAN+rVV10 single point of a slab in our DFT code, 3 runs (30 to 138 atoms): 114 to 467 s each on 16 vCPUs (Intel Xeon)."]}